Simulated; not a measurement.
{"formula": "In4S3", "space_group": "Pnnm", "property": "Seebeck coefficient against doping and temperature", "of": {"carriers": "electrons"}, "method": {"name": "Boltzmann equation at a constant relaxation time, on r²SCAN's bands with spin–orbit coupling and without rVV10", "program": "The DFT code and BoltzTraP2 26.3.1", "known_error": "In our tests on 18 doped crystals with gaps under 1 eV in r²SCAN, it missed 76 measured coefficients by 24 μV/K in the median, and nine in ten by under 100. Our checks add no k-points between the lines that a note describes, so a value can occasionally be off by several times what they show, above all where many bands cross near an edge, as in a supercell."}, "notes": ["Each mass is that of one parabolic band with as many electrons and the same conductivity or Seebeck coefficient. Those are of the electrons alone, and count the undoped crystal's own among them.", "The values without an axis are for grains of all orientations side by side.", "While one sign of carrier conducts, the coefficient depends on how the relaxation time changes with energy, and not on its length. The second set of values has scattering in proportion to the density of states, which in doped crystals missed measurements by more, nearly always falling short, and sometimes had the wrong sign.", "Doping only moves the Fermi level in the static crystal's bands, which is crude at 10²¹ per cm³. Phonon drag and polarons are left out, and whether the crystal can be so doped or so heated isn't calculated."], "caution": "Some of these results are doubtful; see the notes after them.", "values": {"net_doping_per_cm3": [1e+18, 1e+19, 1e+20, 1e+21], "seebeck_coefficient_microvolt_per_K": {"300 K": [-329, -145, -59, null], "600 K": [-424, -235, -115, null], "900 K": [-458, -312, -165, null]}, "seebeck_coefficient_with_scattering_by_density_of_states_microvolt_per_K": {"300 K": [-297, -118, 8, null], "600 K": [-371, -178, -18, null], "900 K": [-399, -222, -52, null]}, "seebeck_coefficient_by_axis_microvolt_per_K": {"a": {"300 K": [-331, -145, -55, null], "600 K": [-421, -231, -111, null], "900 K": [-461, -307, -163, null]}, "b": {"300 K": [-324, -147, -65, null], "600 K": [-432, -244, -119, null], "900 K": [-438, -321, -168, null]}, "c": {"300 K": [-330, -143, -58, null], "600 K": [-420, -230, -114, null], "900 K": [-477, -308, -165, null]}}, "conductivity_over_relaxation_time_1e18_per_ohm_m_s": {"300 K": [0.12, 1.1, 11, null], "600 K": [0.11, 1.1, 10, null], "900 K": [0.12, 1.0, 9.6, null]}, "conductivity_over_relaxation_time_by_axis_1e18_per_ohm_m_s": {"a": {"300 K": [0.13, 1.2, 11, null], "600 K": [0.12, 1.2, 10, null], "900 K": [0.12, 1.1, 9.7, null]}, "b": {"300 K": [0.11, 1.1, 12, null], "600 K": [0.11, 1.1, 11, null], "900 K": [0.12, 1.1, 10, null]}, "c": {"300 K": [0.11, 1.1, 9.4, null], "600 K": [0.11, 1.0, 9.1, null], "900 K": [0.11, 0.97, 8.6, null]}}, "undoped_seebeck_coefficient_microvolt_per_K": {"600 K": -201, "900 K": -233}, "undoped_seebeck_coefficient_with_scattering_by_density_of_states_microvolt_per_K": {"600 K": -496, "900 K": -386}, "undoped_seebeck_coefficient_by_axis_microvolt_per_K": {"a": {"600 K": -306, "900 K": -284}, "b": {"600 K": null, "900 K": -74}, "c": {"600 K": -561, "900 K": -426}}, "undoped_conductivity_over_relaxation_time_1e18_per_ohm_m_s": {"600 K": 0.0019, "900 K": 0.045}, "undoped_conductivity_over_relaxation_time_by_axis_1e18_per_ohm_m_s": {"a": {"600 K": 0.0019, "900 K": 0.045}, "b": {"600 K": 0.0025, "900 K": 0.056}, "c": {"600 K": 0.0014, "900 K": 0.034}}, "undoped_carriers_of_each_sign_per_cm3": {"600 K": 1.1e+16, "900 K": 3e+17}, "fermi_level_above_the_conduction_band_bottom_eV": {"300 K": [-0.04, 0.04, 0.25, null], "600 K": [-0.13, 0.01, 0.23, null], "900 K": [-0.24, -0.06, 0.19, null]}, "conductivity_mass_in_electron_masses": {"300 K": [0.24, 0.25, 0.26, null], "600 K": [0.25, 0.25, 0.28, null], "900 K": [0.27, 0.27, 0.29, null]}, "seebeck_mass_in_electron_masses": {"300 K": [0.28, 0.27, 0.43, null], "600 K": [0.29, 0.3, 0.46, null], "900 K": [0.36, 0.38, 0.51, null]}, "highest_power_factor_over_relaxation_time_1e10_W_per_m_K2_s": {"300 K": 5.6, "600 K": 19, "900 K": 35}, "doping_at_that_power_factor_per_cm3": {"300 K": 3e+20, "600 K": 3e+20, "900 K": 4e+20}, "seebeck_coefficient_at_that_power_factor_microvolt_per_K": {"300 K": -45, "600 K": -79, "900 K": -105}, "with_a_coefficient_of_at_least_100_microvolt_per_K": {"highest_power_factor_over_relaxation_time_1e10_W_per_m_K2_s": {"300 K": 2.4, "600 K": 17}, "doping_at_that_power_factor_per_cm3": {"300 K": 1e+19, "600 K": 2e+20}, "seebeck_coefficient_at_that_power_factor_microvolt_per_K": {"300 K": -142, "600 K": -101}}, "gap_of_these_bands_eV": 0.78}, "structure": {"cell": {"a": 12.132, "b": 14.986, "c": 3.9}, "sites": [["In", "4g", 0.0274, 0.1889, 0], ["In", "4g", 0.106, 0.4242, 0], ["In", "4g", 0.1412, 0.0288, 0], ["In", "4g", 0.1618, 0.7062, 0], ["S", "4g", 0.3394, 0.095, 0], ["S", "4g", 0.3368, 0.4242, 0], ["S", "4g", 0.3573, 0.766, 0]], "relaxed_in": "r²SCAN+rVV10", "starting_structure": "a guess, made by putting other elements into another crystal's structure, and relaxing or resizing it with learned potentials"}, "ground_state": {"method": "r²SCAN+rVV10", "program": "dft", "energy_above_hull_meV_per_atom": 21, "magnetic_order": "none"}, "notes_on_the_results": {"notes": ["The undoped crystal's own electrons and holes change the coefficient by 10 μV/K or more up to 10¹⁸ per cm³ at 900 K, and the second set's often at heavier doping and lower temperature too. Those values hang on the gap, and on giving electrons and holes the same relaxation time. r²SCAN usually makes a gap too narrow. HSE06 gives these bands a gap of 1.03 eV.", "The bands have a gap of 0.78 eV, against a gap of 0.78 eV without spin–orbit coupling.", "The sums count the calculated bands' states within 1.2 eV of the band edges, with BoltzTraP2's limit on the Fermi function's argument (fd._FD_XMAX) set to 60. For the second set, our script finds the mean squared velocity at each energy in bins of 0.005 meV, on up to eight randomly shifted k-meshes.", "BoltzTraP2 interpolated the bands from 672 k-points that symmetry leaves distinct, and misses further points near the edges by about 2 meV. The crystal's lattice planes lie up to 15.0 Å apart, so each k-point near a band edge was put on a line of 16 across the zone, at right angles to those planes. As a check, the sums were repeated with lines of half as many, and with a Fourier series that is smoother from one line to the next, each time with other random shifts. That changes the given tables of Seebeck coefficients and conductivities by 5% or less, with a coefficient's size taken as at least 86 μV/K and at most 500. Any that it changes by over 5%, or doesn't give, is null, as is an axis's coefficient wherever its conductivity is. So is any mass or power factor that rests on one, or itself changes by over 10%, or whose best doping isn't settled.", "The undoped values hang on the gap, and the coefficient above all on the assumption that electrons and holes have the same relaxation time. At 600 K they hold only for a perfect crystal, since a real one's defects can outnumber so few carriers. At 300 K so few carriers cross the gap that they aren't given.", "A Seebeck coefficient is also null where the Fermi level would lie over 0.5 eV beyond the gap, which wasn't calculated.", "The highest power factor is sought among the dopings of 10¹⁷ to 10²¹ per cm³ that give the coefficient the carriers' own sign, and leave the Fermi level within 0.5 eV of the gap. At 300 and 600 K its coefficient is under 100 μV/K in size, so the carriers' own conduction of heat would leave a poor thermoelectric.", "The remaining notes are on the crystal's structure and ground state.", "At its size, the gap in r²SCAN+rVV10 is typically 20 to 40% too narrow, by our tests, and can be under half the real one."]}, "run_times": {"this_property": ["r²SCAN single point (28 atoms, 12 k-points): 21 s on 4 vCPUs (AMD EPYC).", "r²SCAN single point (28 atoms, 56 k-points): 14 s on 16 vCPUs (AMD EPYC).", "r²SCAN single point with band energies, 3 runs (28 atoms, 40 k-points): from 14 s (bands at 4 k-points) to 29 s (bands at 64 k-points) on 16 vCPUs (AMD EPYC), summing to 58 s.", "r²SCAN+SOC single point with band energies, 4 runs (28 atoms, 28 k-points): from 79 s (bands at 20 k-points) to 3.2 min (bands at 63 k-points) on 16 vCPUs (Intel Xeon), summing to 9.8 min.", "r²SCAN+SOC single point with band energies, 4 runs (28 atoms, 28 k-points): from 4.7 min (bands at 127 k-points) to 6.5 min (bands at 126 k-points) on 16 vCPUs (Intel Xeon), summing to 24 min.", "BoltzTraP2, band interpolation and Boltzmann transport, 3 runs (28 atoms, 16 bands): from 14 s (460 irreducible k-points) to 19 s (672 irreducible k-points) on 4 vCPUs (Intel Xeon), summing to 49 s.", "Together these used 9.3 vCPU-hours."]}}